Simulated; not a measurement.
{"material": "amorphous La₆₄Si₃₆ oxide", "family": "silicate, aluminate and oxynitride glasses", "design": {"Al": 0, "Mg": 0, "Sr": 0, "La": 64, "Y": 0, "Sc": 0, "Ta": 0, "Ti": 0, "nitrogen": 0}, "nominal_atomic_percent": {"La": 23.88, "Si": 13.43, "O": 62.69}, "method": "One small cell of this glass, which a learned potential quenched from the melt. r²SCAN in the DFT code relaxed the atoms without spin, in a cell whose volume the potential had set, and HSE06 was run on the result. A gap lies between a cell's highest filled and lowest empty levels at Γ, so tail and defect states count. The formation energy is from the elements' crystals and O₂ and N₂ molecules, with no correction. The quench is many orders of magnitude faster than any real melt's, and the glass has no hydrogen or pores, so a deposited film may be denser or lighter. This composition may crystallise or unmix when it is really melted.", "check_against_measurements": "None of these values has been checked against measurements.", "atoms_in_the_cell": {"La": 20, "O": 52, "Si": 11}, "shows_crystalline_order": false, "formation_energy_ev_per_atom": -3.465, "r2scan_gap_ev": 4.434, "hse06_gap_ev": 5.52, "relaxation": {"converged": true, "steps": 6, "energy_change_ev": -0.098, "largest_force_left_ev_per_angstrom": 0.045}, "structure_from_the_learned_potential": {"cubic_cell_side_angstrom": 10.805, "positions_angstrom": {"La": [[0.016, 5.878, 8.676], [9.363, 2.61, 6.474], [5.972, 3.841, 5.339], [4.138, 10.184, 6.77], [0.531, 4.559, 1.363], [2.487, 10.593, 10.653], [8.485, 8.984, 7.934], [9.026, 6.376, 5.515], [1.743, 1.756, 4.335], [3.882, 2.967, 8.71], [8.76, 7.965, 1.208], [4.196, 6.638, 6.962], [3.814, 6.155, 0.424], [7.023, 5.043, 9.044], [9.275, 2.086, 10.458], [2.318, 8.615, 3.46], [4.652, 3.039, 1.517], [5.972, 7.874, 3.963], [6.153, 10.634, 0.759], [8.408, 10.507, 4.212]], "O": [[10.485, 8.097, 10.225], [1.53, 6.277, 10.465], [4.159, 1.284, 10.796], [2.497, 8.461, 7.64], [5.187, 6.808, 9.306], [5.492, 1.324, 7.737], [0.097, 6.897, 1.724], [7.796, 5.672, 0.584], [0.225, 4.469, 6.514], [10.199, 9.511, 2.427], [5.844, 8.808, 7.802], [1.315, 9.34, 5.397], [7.343, 9.37, 2.383], [8.018, 2.21, 4.209], [8.084, 4.413, 6.055], [0.238, 9.888, 7.759], [5.215, 4.18, 10.34], [4.445, 9.543, 2.712], [4.575, 9.25, 10.187], [0.489, 1.163, 6.174], [5.222, 4.396, 7.479], [7.987, 0.552, 6.93], [10.43, 1.063, 3.384], [6.003, 10.322, 4.751], [7.132, 8.522, 10.12], [8.012, 6.379, 3.114], [10.114, 4.195, 10.052], [8.261, 8.552, 5.536], [0.055, 7.48, 6.836], [2.358, 5.06, 7.957], [5.618, 6.154, 2.047], [2.106, 8.473, 0.851], [9.465, 3.369, 2.068], [2.721, 4.048, 0.801], [2.521, 5.47, 5.39], [2.829, 6.241, 2.854], [2.598, 3.004, 6.345], [7.732, 2.715, 8.417], [7.695, 1.584, 1.542], [8.532, 6.623, 7.997], [2.295, 0.677, 8.26], [5.305, 1.19, 2.759], [0.094, 0.657, 0.623], [4.027, 3.931, 3.762], [6.946, 3.937, 2.577], [10.541, 1.576, 8.561], [5.888, 6.088, 5.377], [4.033, 8.274, 5.236], [7.445, 0.398, 9.511], [1.802, 0.019, 2.418], [1.422, 4.026, 3.547], [3.607, 0.412, 4.685]], "Si": [[1.861, 4.422, 6.533], [0.748, 0.672, 7.704], [1.088, 8.73, 6.863], [0.846, 7.555, 0.424], [2.75, 4.941, 3.812], [4.844, 10.795, 3.708], [7.118, 5.512, 2.038], [7.074, 1.214, 8.142], [0.165, 0.115, 2.167], [5.681, 8.373, 9.376], [8.126, 2.704, 2.655]]}}, "structure_relaxed_by_dft": {"cubic_cell_side_angstrom": 10.805, "positions_angstrom": {"La": [[0.059, 5.916, 8.66], [9.369, 2.615, 6.52], [5.968, 3.822, 5.324], [4.117, 10.166, 6.752], [0.533, 4.563, 1.356], [2.469, 10.582, 10.671], [8.465, 9.009, 7.88], [8.99, 6.37, 5.518], [1.74, 1.74, 4.359], [3.884, 2.96, 8.718], [8.751, 7.963, 1.178], [4.203, 6.617, 6.969], [3.816, 6.157, 0.436], [7.042, 5.04, 9.036], [9.26, 2.103, 10.461], [2.334, 8.613, 3.487], [4.681, 3.052, 1.525], [5.99, 7.875, 3.97], [6.126, 10.632, 0.755], [8.414, 10.531, 4.153]], "O": [[10.523, 8.105, 10.246], [1.518, 6.24, 10.511], [4.143, 1.282, 0.013], [2.473, 8.41, 7.652], [5.198, 6.809, 9.318], [5.479, 1.297, 7.765], [0.086, 6.897, 1.746], [7.774, 5.677, 0.57], [0.248, 4.45, 6.52], [10.186, 9.539, 2.415], [5.838, 8.789, 7.799], [1.405, 9.41, 5.429], [7.349, 9.378, 2.379], [8.028, 2.224, 4.187], [8.082, 4.411, 6.105], [0.221, 9.885, 7.75], [5.226, 4.158, 10.32], [4.462, 9.538, 2.7], [4.575, 9.269, 10.161], [0.473, 1.171, 6.188], [5.232, 4.375, 7.477], [7.966, 0.567, 6.925], [10.445, 1.095, 3.355], [5.998, 10.304, 4.763], [7.121, 8.534, 10.125], [8.013, 6.402, 3.094], [10.092, 4.24, 9.999], [8.223, 8.555, 5.522], [0.049, 7.504, 6.76], [2.369, 5.045, 7.968], [5.615, 6.147, 2.048], [2.124, 8.438, 0.873], [9.44, 3.374, 2.01], [2.756, 4.066, 0.797], [2.536, 5.454, 5.407], [2.808, 6.241, 2.875], [2.602, 2.982, 6.364], [7.714, 2.716, 8.428], [7.666, 1.601, 1.528], [8.53, 6.66, 7.972], [2.282, 0.663, 8.269], [5.323, 1.184, 2.775], [0.111, 0.672, 0.625], [4.021, 3.933, 3.762], [6.944, 3.957, 2.588], [10.532, 1.563, 8.567], [5.919, 6.076, 5.39], [4.04, 8.251, 5.249], [7.431, 0.4, 9.513], [1.807, 0.014, 2.413], [1.419, 4.011, 3.553], [3.606, 0.387, 4.669]], "Si": [[1.879, 4.402, 6.546], [0.742, 0.664, 7.709], [1.089, 8.738, 6.857], [0.854, 7.536, 0.452], [2.742, 4.933, 3.821], [4.855, 10.784, 3.711], [7.117, 5.523, 2.032], [7.063, 1.216, 8.148], [0.176, 0.124, 2.165], [5.678, 8.373, 9.376], [8.117, 2.72, 2.637]]}}, "run_times": ["a learned potential's quench at 7 K/ps in LAMMPS, 4 melts to a run, 4 runs (402 atoms): 2,637 to 2,974 s each on 4 vCPUs (AMD EPYC).", "a learned potential's quench of 6 small cells in LAMMPS (83 atoms): 194 s on 4 vCPUs (AMD EPYC).", "r²SCAN relaxation, 6 runs (78 to 83 atoms): 36 to 87 s each on 16 vCPUs (AMD EPYC, Intel Xeon).", "r²SCAN single point, 6 runs (78 to 83 atoms): 8 to 14 s each on 16 vCPUs (AMD EPYC, Intel Xeon).", "HSE06 single point, 6 runs (78 to 83 atoms): 14 to 46 s each on 16 vCPUs (AMD EPYC, Intel Xeon)."]}